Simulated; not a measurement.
{"series": "Wet etching by HO₂⁻, as an oxidant, with 3 further water molecules: Ge–H, with SiH₃ or GeH₃ on the centre", "what_changes": "the number of GeH₃ groups on the centre", "about": "These values are gathered from the members' own records, and the series may have further members that aren't given here. A pair of members is compared in the methods that have both. The methods disagree on it if two put it in opposite orders, each by more than any stated margin, and it's otherwise too close to tell if one is within that margin. Signs are counted likewise. A percentage is null where the mean size is within the margin. Agreement between methods doesn't show that they're right.", "quantities": [{"quantity": "the free-energy barrier at 25 °C, in kJ/mol, as the largest rise from the separate reactants, their complex or an intermediate", "methods_and_checks": ["Each cluster is a free molecule, whose name gives the bond that breaks after a dash, or as atoms 1 and 2 of its SMILES, and one step's rate isn't a film's etch rate. The functionals' values are def2-TZVPD single points by PySCF 2.15.1, in SMD water unless another continuum is named, on B3LYP-D4's structures, which a learned potential proposed, and with B3LYP-D4's vibrations. Any CCSD(T) is Psi4 1.11's DLPNO, with MP2's correction to the basis limit and ωB97M-V's solvation. The separate reactants are the cluster alone, and the etchant with its waters, each at 1 mol/L but for water, which is pure. Every method's barrier is along the path whose top is the lowest found by ωB97M-V, though it may start from a minimum beside that path, and every method's highest free energy is on that same path, which needn't be the lowest by the other methods. These calculations missed their check against measurements. ωB97M-V's barriers are 13 kJ/mol (17%) off on average for molecules in water, and order 49 of 53 clearly different pairs rightly, but its differences are about as far off as the measured ones are large. Against films' etch rates it's 27 kJ/mol (30%) off for Si, Ge and their compounds, and 44 (54%) too low for metals' oxides. It orders only 24 of 35 clear pairs of films rightly, and wrongly makes nitride faster than silica in dilute HF, and Ge slower than Si in H₂O₂.", "In our oxidations by peroxides, ωB97M-V is on average 14 kJ/mol (about 12% of the barrier) above CCSD(T) at 100 highest saddles whose O–O is over 1.7 Å, by up to 49, but on average level with it at 292 shorter ones. So a barrier with a long O–O is probably too high, and its choice between two mechanisms with unlike O–O lengths is unreliable.", "The products' complex is the lowest oxidised form that was found, which may lie further steps beyond the last saddle."], "members": [{"member": "Ge(SiH₃)₃–H", "note": "Oxidation in one step.", "ωB97M-V": 139.8, "PBE0-D3(BJ)": 114.1, "r²SCAN-D4": 77.7, "LC-ωPBE-D3(BJ)": 166.0, "ωB97M-V in C-PCM": 145.0}, {"member": "Ge(GeH₃)(SiH₃)₂–H", "note": "Oxidation in one step.", "ωB97M-V": 143.6, "PBE0-D3(BJ)": 117.3, "r²SCAN-D4": 86.3, "LC-ωPBE-D3(BJ)": 167.7, "ωB97M-V in C-PCM": 152.2}, {"member": "Ge(GeH₃)₂(SiH₃)–H", "note": "Oxidation in one step.", "ωB97M-V": 139.7, "PBE0-D3(BJ)": 114.6, "r²SCAN-D4": 78.7, "LC-ωPBE-D3(BJ)": 165.3, "ωB97M-V in C-PCM": 146.8}, {"member": "Ge(GeH₃)₃–H", "note": "Oxidation in one step.", "ωB97M-V": 141.0, "PBE0-D3(BJ)": 116.1, "r²SCAN-D4": 80.6, "LC-ωPBE-D3(BJ)": 166.3, "ωB97M-V in C-PCM": 148.2}], "agreement": {"margin": 4.0, "all methods": {"on_each_member's_sign": {"agree": 4, "disagree": 0}, "on_each_pair's_order": {"agree": 0, "disagree": 0, "too_close_to_tell": 6}}, "PBE0-D3(BJ) against ωB97M-V": {"on_each_member's_sign": {"agree": 4, "disagree": 0}, "on_each_pair's_order": {"agree": 0, "disagree": 0, "too_close_to_tell": 6}, "mean_difference": -25.5, "mean_absolute_difference_as_percent_of_the_mean_size": 18.1, "mean_absolute_difference_in_changes_between_members_as_percent_of_their_mean_size": null}, "r²SCAN-D4 against ωB97M-V": {"on_each_member's_sign": {"agree": 4, "disagree": 0}, "on_each_pair's_order": {"agree": 0, "disagree": 0, "too_close_to_tell": 6}, "mean_difference": -60.2, "mean_absolute_difference_as_percent_of_the_mean_size": 42.7, "mean_absolute_difference_in_changes_between_members_as_percent_of_their_mean_size": null}, "LC-ωPBE-D3(BJ) against ωB97M-V": {"on_each_member's_sign": {"agree": 4, "disagree": 0}, "on_each_pair's_order": {"agree": 0, "disagree": 0, "too_close_to_tell": 6}, "mean_difference": 25.3, "mean_absolute_difference_as_percent_of_the_mean_size": 17.9, "mean_absolute_difference_in_changes_between_members_as_percent_of_their_mean_size": null}, "ωB97M-V in C-PCM against ωB97M-V": {"on_each_member's_sign": {"agree": 4, "disagree": 0}, "on_each_pair's_order": {"agree": 0, "disagree": 0, "too_close_to_tell": 6}, "mean_difference": 7.02, "mean_absolute_difference_as_percent_of_the_mean_size": 5.0, "mean_absolute_difference_in_changes_between_members_as_percent_of_their_mean_size": null}}}, {"quantity": "the path's highest free energy above the separate reactants at 25 °C, in kJ/mol", "methods_and_checks": ["Each cluster is a free molecule, whose name gives the bond that breaks after a dash, or as atoms 1 and 2 of its SMILES, and one step's rate isn't a film's etch rate. The functionals' values are def2-TZVPD single points by PySCF 2.15.1, in SMD water unless another continuum is named, on B3LYP-D4's structures, which a learned potential proposed, and with B3LYP-D4's vibrations. Any CCSD(T) is Psi4 1.11's DLPNO, with MP2's correction to the basis limit and ωB97M-V's solvation. The separate reactants are the cluster alone, and the etchant with its waters, each at 1 mol/L but for water, which is pure. Every method's barrier is along the path whose top is the lowest found by ωB97M-V, though it may start from a minimum beside that path, and every method's highest free energy is on that same path, which needn't be the lowest by the other methods. These calculations missed their check against measurements. ωB97M-V's barriers are 13 kJ/mol (17%) off on average for molecules in water, and order 49 of 53 clearly different pairs rightly, but its differences are about as far off as the measured ones are large. Against films' etch rates it's 27 kJ/mol (30%) off for Si, Ge and their compounds, and 44 (54%) too low for metals' oxides. It orders only 24 of 35 clear pairs of films rightly, and wrongly makes nitride faster than silica in dilute HF, and Ge slower than Si in H₂O₂.", "In our oxidations by peroxides, ωB97M-V is on average 14 kJ/mol (about 12% of the barrier) above CCSD(T) at 100 highest saddles whose O–O is over 1.7 Å, by up to 49, but on average level with it at 292 shorter ones. So a barrier with a long O–O is probably too high, and its choice between two mechanisms with unlike O–O lengths is unreliable.", "The products' complex is the lowest oxidised form that was found, which may lie further steps beyond the last saddle."], "members": [{"member": "Ge(SiH₃)₃–H", "ωB97M-V": 139.8, "PBE0-D3(BJ)": 114.1, "r²SCAN-D4": 77.7, "LC-ωPBE-D3(BJ)": 166.0, "ωB97M-V in C-PCM": 145.0}, {"member": "Ge(GeH₃)(SiH₃)₂–H", "ωB97M-V": 143.6, "PBE0-D3(BJ)": 117.3, "r²SCAN-D4": 86.3, "LC-ωPBE-D3(BJ)": 167.7, "ωB97M-V in C-PCM": 152.2}, {"member": "Ge(GeH₃)₂(SiH₃)–H", "ωB97M-V": 139.7, "PBE0-D3(BJ)": 114.6, "r²SCAN-D4": 78.7, "LC-ωPBE-D3(BJ)": 165.3, "ωB97M-V in C-PCM": 146.8}, {"member": "Ge(GeH₃)₃–H", "ωB97M-V": 141.0, "PBE0-D3(BJ)": 116.1, "r²SCAN-D4": 80.6, "LC-ωPBE-D3(BJ)": 166.3, "ωB97M-V in C-PCM": 148.2}], "agreement": {"margin": 4.0, "all methods": {"on_each_member's_sign": {"agree": 4, "disagree": 0}, "on_each_pair's_order": {"agree": 0, "disagree": 0, "too_close_to_tell": 6}}, "PBE0-D3(BJ) against ωB97M-V": {"on_each_member's_sign": {"agree": 4, "disagree": 0}, "on_each_pair's_order": {"agree": 0, "disagree": 0, "too_close_to_tell": 6}, "mean_difference": -25.5, "mean_absolute_difference_as_percent_of_the_mean_size": 18.1, "mean_absolute_difference_in_changes_between_members_as_percent_of_their_mean_size": null}, "r²SCAN-D4 against ωB97M-V": {"on_each_member's_sign": {"agree": 4, "disagree": 0}, "on_each_pair's_order": {"agree": 0, "disagree": 0, "too_close_to_tell": 6}, "mean_difference": -60.2, "mean_absolute_difference_as_percent_of_the_mean_size": 42.7, "mean_absolute_difference_in_changes_between_members_as_percent_of_their_mean_size": null}, "LC-ωPBE-D3(BJ) against ωB97M-V": {"on_each_member's_sign": {"agree": 4, "disagree": 0}, "on_each_pair's_order": {"agree": 0, "disagree": 0, "too_close_to_tell": 6}, "mean_difference": 25.3, "mean_absolute_difference_as_percent_of_the_mean_size": 17.9, "mean_absolute_difference_in_changes_between_members_as_percent_of_their_mean_size": null}, "ωB97M-V in C-PCM against ωB97M-V": {"on_each_member's_sign": {"agree": 4, "disagree": 0}, "on_each_pair's_order": {"agree": 0, "disagree": 0, "too_close_to_tell": 6}, "mean_difference": 7.02, "mean_absolute_difference_as_percent_of_the_mean_size": 5.0, "mean_absolute_difference_in_changes_between_members_as_percent_of_their_mean_size": null}}}]}